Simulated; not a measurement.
{"material": "amorphous Ge₃₉Si₈Te₃₁.₃Se₂₁.₇", "family": "chalcogenide glasses", "design": {"Ge": 39, "As": 0, "Sb": 0, "Si": 8, "Ga": 0, "chalcogens": {"Te": 59, "Se": 41}}, "nominal_atomic_percent": {"Ge": 39, "Si": 8, "Te": 31.27, "Se": 21.73}, "method": "One small cell of this glass, which a learned potential quenched from the melt. r²SCAN-D3 in the DFT code relaxed the atoms without spin, in a cell whose volume the potential had set, and HSE06 was run on the result. A gap lies between a cell's highest filled and lowest empty levels at Γ. The gap without tail states leaves about four orbitals per hundred atoms out of each band. The formation energy is from the elements' crystals, with no correction. The quench is many orders of magnitude faster than any real melt's, and the glass has no hydrogen or pores, so a deposited film may be denser or lighter. This composition may crystallise or unmix when it is really melted. In tests r²SCAN-D3 lowered the potential's resting cells by 20 to 75 meV/atom, so the potential's structures are approximate.", "check_against_measurements": "None of these values has been checked against measurements.", "atoms_in_the_cell": {"Ge": 31, "Se": 17, "Si": 6, "Te": 25}, "shows_crystalline_order": false, "formation_energy_ev_per_atom": -0.032, "r2scan_gap_ev": 0.739, "r2scan_gap_without_tail_states_ev": 1.278, "hse06_gap_ev": 1.051, "hse06_gap_without_tail_states_ev": 1.615, "relaxation": {"converged": true, "steps": 24, "energy_change_ev": -2.477, "largest_force_left_ev_per_angstrom": 0.044}, "structure_from_the_learned_potential": {"cubic_cell_side_angstrom": 13.419, "positions_angstrom": {"Ge": [[7.463, 4.843, 2.651], [2.783, 4.917, 2.777], [0.454, 4.444, 3.39], [6.543, 12.612, 8.667], [6.159, 8.701, 7.294], [8.498, 7.86, 7.798], [8.544, 0.362, 5.814], [2.211, 9.173, 10.009], [10.659, 12.575, 8.811], [9.465, 7.79, 10.148], [10.039, 8.862, 6.028], [11.192, 7.301, 2.329], [11.666, 8.971, 9.808], [4.277, 1.245, 3.34], [8.285, 4.661, 10.103], [8.274, 12.933, 12.155], [12.326, 11.325, 10.078], [1.513, 1.433, 7.767], [3.769, 10.969, 5.458], [1.235, 2.337, 13.284], [4.895, 0.963, 13.153], [3.909, 7.178, 5.326], [11.714, 1.603, 5.74], [9.866, 1.424, 9.288], [10.338, 4.814, 6.001], [4.707, 5.182, 12.586], [0.45, 9.577, 13.381], [9.011, 10.843, 0.533], [5.655, 10.26, 11.374], [0.103, 2.058, 4.006], [4.41, 4.18, 7.509]], "Se": [[9.421, 1.661, 11.597], [6.03, 13.378, 4.976], [10.501, 5.613, 10.414], [5.862, 12.835, 11.178], [7.266, 0.549, 0.932], [4.496, 6.921, 7.704], [0.101, 6.135, 5.042], [8.666, 4.439, 0.48], [2.402, 0.658, 11.856], [3.248, 3.487, 0.871], [6.538, 10.203, 0.502], [6.352, 6.835, 1.647], [3.886, 1.128, 8.442], [3.053, 5.904, 10.872], [3.812, 12.58, 1.81], [2.026, 9.032, 5.783], [1.829, 4.145, 7.791]], "Si": [[6.805, 11.612, 3.722], [2.066, 4.014, 10.102], [3.42, 2.147, 10.409], [6.027, 12.136, 1.635], [0.983, 8.002, 3.988], [7.939, 6.529, 0.059]], "Te": [[7.972, 5.271, 7.351], [2.13, 0.778, 5.089], [11.335, 12.416, 6.289], [6.896, 6.93, 11.176], [12.546, 9.465, 3.133], [5.88, 9.313, 4.595], [9.899, 8.187, 0.114], [12.116, 7.965, 7.445], [11.689, 2.928, 8.103], [13.35, 3.673, 11.392], [12.462, 5.2, 1.349], [12.343, 11.716, 12.62], [4.576, 10.666, 8.149], [7.588, 1.772, 7.982], [9.341, 6.773, 4.157], [4.568, 4.342, 4.659], [1.178, 11.502, 8.975], [0.027, 7.789, 11.3], [3.05, 10.257, 12.301], [13.195, 0.979, 1.646], [9.575, 2.554, 4.455], [9.259, 11.33, 3.243], [5.658, 2.925, 11.312], [2.676, 7.49, 2.163], [8.633, 11.02, 9.328]]}}, "structure_relaxed_by_dft": {"cubic_cell_side_angstrom": 13.419, "positions_angstrom": {"Ge": [[7.396, 5.167, 2.92], [3.339, 4.947, 2.571], [0.851, 4.562, 3.001], [6.24, 13.066, 8.411], [6.253, 8.831, 7.554], [8.631, 8.062, 7.958], [8.565, 0.664, 5.613], [2.355, 9.183, 9.611], [10.811, 12.664, 8.204], [9.43, 8.184, 10.43], [10.05, 9.116, 6.061], [11.154, 7.422, 2.432], [11.66, 8.91, 9.59], [4.159, 1.014, 3.305], [8.309, 4.691, 10.267], [8.652, 12.403, 11.245], [12.338, 11.275, 9.532], [1.273, 0.88, 7.657], [3.511, 10.495, 5.546], [1.081, 1.754, 13.209], [4.644, 0.765, 13.17], [4.335, 6.826, 5.569], [11.773, 1.976, 5.45], [10.119, 1.464, 8.927], [10.382, 5.223, 6.293], [4.833, 4.898, 12.927], [0.491, 9.84, 13.024], [8.95, 11.032, 0.542], [5.844, 10.327, 11.322], [0.237, 2.182, 3.715], [4.052, 4.186, 7.983]], "Se": [[9.744, 1.261, 11.236], [6.078, 13.393, 5.168], [10.355, 5.913, 10.612], [6.103, 12.843, 11.012], [6.729, 0.626, 1.263], [4.697, 7.04, 8.068], [0.177, 5.804, 4.941], [8.722, 4.655, 0.897], [2.082, 0.336, 11.454], [2.979, 2.553, 0.984], [6.507, 10.292, 0.453], [6.456, 7.187, 1.859], [3.696, 1.372, 8.337], [3.012, 5.817, 11.52], [3.624, 12.219, 2.146], [2.216, 8.341, 6.079], [1.615, 4.654, 8.339]], "Si": [[6.832, 11.581, 3.926], [1.944, 4.091, 10.527], [3.222, 2.087, 10.494], [5.855, 12.038, 1.856], [1.073, 7.763, 4.133], [7.927, 6.656, 0.243]], "Te": [[7.943, 5.513, 7.574], [1.866, 0.448, 4.934], [11.725, 12.781, 5.806], [6.588, 6.617, 11.511], [12.693, 9.38, 3.36], [5.996, 9.291, 4.806], [9.937, 8.369, 0.102], [12.084, 7.786, 7.266], [12.011, 3.031, 7.934], [13.206, 3.474, 11.721], [12.463, 5.427, 1.289], [12.407, 11.859, 12.058], [4.474, 10.717, 8.155], [7.799, 2.011, 7.914], [9.327, 7.049, 4.396], [4.08, 4.106, 5.273], [1.168, 11.522, 8.263], [0.124, 7.954, 11.113], [3.275, 9.841, 12.033], [12.832, 0.786, 1.593], [9.576, 2.987, 4.449], [9.229, 11.387, 3.317], [5.534, 2.738, 11.39], [2.814, 7.591, 2.352], [8.573, 11.39, 8.551]]}}, "run_times": ["a learned potential's quench at 0.5 K/ps in LAMMPS, 4 melts to a run, 4 runs (400 atoms): 5,101 to 6,685 s each on 4 vCPUs (AMD EPYC, Intel Xeon).", "a learned potential's quench of 6 small cells in LAMMPS (79 atoms): 260 s on 4 vCPUs (AMD EPYC).", "r²SCAN-D3 relaxation, 6 runs (79 to 82 atoms): 79 to 416 s each on 16 vCPUs (AMD EPYC, Intel Xeon).", "r²SCAN-D3 single point, 6 runs (79 to 82 atoms): 10 to 34 s each on 16 vCPUs (AMD EPYC, Intel Xeon).", "HSE06 single point, 6 runs (79 to 82 atoms): 26 to 39 s each on 16 vCPUs (AMD EPYC)."]}